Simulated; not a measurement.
{"reaction": "Ru(CH2CHCHCH2)(PhEt) + NH2 → Ru(cyclo[C(CH2CH2)CHCHCHCHCH])(CH2CHCHCH2) + NH3", "what": "Abstraction in the gas: NH2 takes H from C.", "abbreviations": {"PhEt": "ethylbenzene, C8H10", "CH2CHCHCH2": "butadiene"}, "about": "One reaction of two uncharged molecules in the gas. The first is a precursor for atomic layer or chemical vapour deposition, a fragment of one or the product of its earlier exchanges, and the other a co-reactant, etchant, by-product or radical that it may meet. Such reactions run where doses overlap, and are only analogues of those on a surface. The reaction was listed by rule, so the same pair may react faster in another way, and its molecules may never have been made. Each is taken as a monomer, though some, such as BH3 and many of Al's, dimerise. Formulas show which atoms are joined, and no multiple bonds.", "method": {"program": "PySCF 2.15.1, in Gaussian basis sets with density fitting. Elements beyond Kr have scalar-relativistic core potentials, and lighter ones no relativity.", "search": "The learned potential OrbMol-v2 searched each molecule's shapes, conformers and spins. It sought the path from random guesses with the bonds half made, and by drawing the free molecules together, and followed each saddle down on both sides. Isomers of one complex are taken to interconvert freely.", "structures": "The lowest few forms of each molecule and the lowest path's saddles were relaxed in ωB97X-D3(BJ), in def2-TZVP with def2-SVP on C and H. So were that path's intermediates, and the reactants' complex and the deepest one where the potential binds them by over 34 kJ/mol, in one whole spin. That functional also gave the harmonic vibrations (by finite differences), the dipoles, the Mayer bond orders and the Hirshfeld charges, whose free atoms are spherical, spin-restricted Hartree–Fock ones.", "energies": "Single points on those structures in def2-TZVPD, with no counterpoise correction. ωB97M-V is the main method, and each molecule has the spin that is lowest in it. Open shells are unrestricted, and so is a singlet saddle, pair's complex or molecule with a partly filled d shell, where ωB97X-D3(BJ) finds that lower. Those states were tested for stability only in that functional, from which the others start. The d⁰ molecules of Cr, Ru and Os were tested too, unless a doubt says otherwise, but are taken as open shells only where all four functionals prefer that by 8 kJ/mol or more, since exact exchange favours it. Other singlet molecules are restricted and untested. r²SCAN has no exact exchange, and usually puts barriers too low. Spin–orbit coupling is left out, but for the levels of free O, OH and halogen atoms, which are from separate first-order PBE0 runs in our DFT code.", "thermal_terms": "Ideal gases at 1 bar, of rigid rotors with unscaled harmonic vibrations, each in one conformer. The entropy of modes under about 100 cm⁻¹ is damped by Grimme's formula. All the methods share these terms.", "rates": "Transition-state theory from the free reactants over each saddle, with Eckart's tunnelling. That is in series with their meeting, as hard spheres 5 Å across, and with the products' parting, by detailed balance with such a meeting (or for a single product, with its falling apart at kT/h). They're forward rates, in the limit of high pressure, with any complex in a steady state. An error of 10 kJ/mol changes one eightfold at 300 °C. The shared entropies' error can be tenfold too, and isn't in the spread."}, "known_errors": ["Against measurements on small molecules, ωB97M-V missed three of our five marks. Its reaction enthalpies are off by 7 kJ/mol on average (8%) in 27 cases with no transition metal, which passed, and by 20 (24%) in 14 with one, which missed. Its 16 rates of abstraction are off threefold on average, which passed. Its 12 other rates are off twentyfold, and their changes between like cases by 106%, which missed. The worst are its only two of transition metals: Ti(NMe2)4 with NH3 is ten million times too slow, for no known reason, and Fe(CO)4 with H2, which changes spin, 20,000 times too fast. Its 20 activation energies are off by 7 kJ/mol (42%), which missed. In that order CCSD(T), which lacks that Ti case, is off by 6%, 16%, elevenfold, eightfold and 21%. Four more cases have no calculated rate. Nearly all the rates are of silanes and germanes, and none is of Mo, W, Ru, Rh or Ir, nor of an exchange between centres, a silylation, an addition to an oxo or a transfer of O.", "In 47 random cases with a rate, most of them small, a separate search from other random starts gave one over ten times higher in 1 (2%), by 300,000 times, and over ten times lower in 2.", "DFT refines only the potential's lowest saddle for a stage, unless that fails. "], "molecules": {"Ru(CH2CHCHCH2)(PhEt)": {"spin": "singlet", "reacting_bonds": ["C–H 1.10 Å, order 0.97"], "charges_e": ["Ru +0.32", "C -0.12"], "dipole_D": 2.41, "symmetry_number": 1}, "NH2": {"spin": "doublet", "dipole_D": 1.95, "symmetry_number": 2}, "Ru(cyclo[C(CH2CH2)CHCHCHCHCH])(CH2CHCHCH2)": {"spin": "doublet", "charges_e": ["Ru +0.32"], "dipole_D": 2.38, "symmetry_number": 1}, "NH3": {"spin": "singlet", "reacting_bonds": ["N–H 1.01 Å, order 1.00"], "charges_e": ["N -0.33"], "dipole_D": 1.7, "symmetry_number": 3}}, "reaction_enthalpy_at_298_K_kJ_mol": {"ωB97M-V": -25.0, "PW6B95-D3(BJ)": -25.8, "PBE0-D3(BJ)": -26.8, "r²SCAN-D4": -28.1, "range": "3.1 kJ/mol, 12% of their mean size", "signs": "agree"}, "of_which_zero_point_kJ_mol": 0.9, "reaction_entropy_at_298_K_J_mol_K": 2.8, "ωB97M-V_reaction_free_energy_at_1_bar_kJ_mol": {"100 °C": -26.3, "200 °C": -27.0, "300 °C": -27.9, "400 °C": -28.8}, "paths": [{"whole_spin": "doublet", "tries": 224, "path": "The lowest found. A lower one may exist.", "stages": [{"saddle_between": "the reactants' complex and the products' complex, by descents on the potential, whose saddle is like this one", "imaginary_mode_cm-1": "1853i", "enthalpy_over_the_free_reactants_at_298_K_kJ_mol": {"ωB97M-V": 28.1, "PW6B95-D3(BJ)": 19.9, "PBE0-D3(BJ)": 14.8, "r²SCAN-D4": 10.8, "range": "17.3 kJ/mol, 94% of their mean size", "signs": "agree"}, "of_which_zero_point_kJ_mol": -0.5, "entropy_at_298_K_J_mol_K": -158.0, "parting": ["C–H 1.31 Å, order 0.56"], "forming": ["N–H 1.27 Å, order 0.53"], "charge_on_the_first_reactants_atoms_e": 0.09, "spin_on_them": 0.49, "structure_Å": "Ru 0.00 0.00 0.00; C -0.60 -1.73 1.11; H -1.20 -2.44 0.53; H 0.13 -2.22 1.77; C -1.23 -0.55 1.62; H -1.05 -0.15 2.63; C -1.99 0.21 0.68; H -2.40 1.19 0.95; C -2.01 -0.31 -0.66; H -2.43 0.36 -1.43; H -2.25 -1.36 -0.83; C -0.08 -1.26 -3.48; H -1.05 -0.99 -3.06; H -0.15 -1.65 -4.50; H 0.31 -2.30 -2.79; C 0.98 -0.19 -3.30; H 1.94 -0.55 -3.70; H 0.71 0.69 -3.91; C 1.20 0.27 -1.88; C 1.94 -0.52 -0.96; H 2.30 -1.50 -1.27; C 2.15 -0.06 0.38; H 2.66 -0.72 1.09; C 1.68 1.20 0.80; H 1.84 1.54 1.83; C 0.92 2.00 -0.10; H 0.50 2.96 0.22; C 0.67 1.52 -1.41; H 0.04 2.11 -2.09; N 0.56 -3.26 -1.98; H 0.24 -2.80 -1.12; H -0.21 -3.90 -2.23"}], "lowest_complexes_found": [{"what": "the reactants' complex", "enthalpy_over_the_free_reactants_at_298_K_kJ_mol": {"ωB97M-V": -18.4, "PW6B95-D3(BJ)": -19.2, "PBE0-D3(BJ)": -16.8, "r²SCAN-D4": -15.2, "range": "4.0 kJ/mol, 23% of their mean size", "signs": "agree"}, "entropy_at_298_K_J_mol_K": -123.9, "parting": ["C–H 1.10 Å, order 0.97"], "forming": ["N–H 2.89 Å, order 0.00"], "charge_on_the_first_reactants_atoms_e": 0.04, "spin_on_them": 0.02}]}], "rates": {"°C": [100, 200, 300, 400], "log10_rate_constant_cm3_per_molecule_and_s": {"ωB97M-V": [-17.6, -17.0, -16.5, -16.0], "PW6B95-D3(BJ)": [-16.5, -16.1, -15.7, -15.4], "PBE0-D3(BJ)": [-15.9, -15.6, -15.3, -15.0], "r²SCAN-D4": [-15.4, -15.2, -14.9, -14.7], "range": [2.2, 1.8, 1.6, 1.3]}, "ωB97M-V_log10_chance_per_collision": [-8.4, -7.8, -7.3, -6.9], "ωB97M-V_limited_at_300_°C_by": "a saddle", "ωB97M-V_tunnelling_factor_at_the_highest_saddle": [10.0, 4.1, 2.6, 2.0]}, "run_times": ["search over shapes, conformers and spins, with the learned potential OrbMol-v2, 2 runs (28 to 29 atoms): 184 to 203 s each on 16 vCPUs (AMD EPYC).", "ωB97X-D3(BJ) relaxations and vibrations, and single points in four functionals, in PySCF (29 atoms): 4,377 s on 8 vCPUs (AMD EPYC).", "search over shapes, conformers and spins, with the learned potential OrbMol-v2, 2 runs (3 to 4 atoms): 9 to 12 s each on 4 vCPUs (AMD EPYC).", "ωB97X-D3(BJ) relaxations and vibrations, and single points in four functionals, in PySCF, 2 runs (3 to 4 atoms): 12 to 16 s each on 4 vCPUs (AMD EPYC).", "ωB97X-D3(BJ) relaxations and vibrations, and single points in four functionals, in PySCF (28 atoms): 6,831 s on 16 vCPUs (AMD EPYC).", "search for a reaction's path, with the learned potential OrbMol-v2, 2 runs (32 atoms): 1,462 to 1,813 s each on 16 vCPUs (AMD EPYC).", "ωB97X-D3(BJ) saddle search and vibrations, and single points in four functionals, in PySCF (32 atoms): 6,356 s on 16 vCPUs (AMD EPYC).", "ωB97X-D3(BJ) relaxation of a complex, its vibrations, and single points in four functionals, in PySCF (32 atoms): 8,836 s on 16 vCPUs (AMD EPYC)."]}